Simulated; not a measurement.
{"series": "The slip by 1/3[-1 1 0 0] on (0 0 0 1), in the glide set in 4H-SiC, by biaxial strain", "what_changes": "the biaxial strain", "about": "These values are gathered from the members' own records, and the series may have further members that aren't given here. A pair of members is compared in the methods that have both. The methods disagree on it if two put it in opposite orders, each by more than any stated margin, and it's otherwise too close to tell if one is within that margin. Signs are counted likewise. A percentage is null where the mean size is within the margin. Agreement between methods doesn't show that they're right.", "quantities": [{"quantity": "the highest energy on the straight path, in mJ/m²", "methods_and_checks": [{"for": ["−2% of biaxial strain", "+2% of biaxial strain"], "about": "r²SCAN relaxed a member in the DFT code, with plane waves and PAW, and any other functional is a single point on that structure, scaled to its own volume but for HSE06 and TASK. The strain lies in the fault's plane, and the crystal is free along the normal. The energy of slip hasn't been checked against measurements. The effect of strain or of carriers hasn't been checked against measurements."}, {"for": ["none"], "about": "r²SCAN relaxed a member in the DFT code, with plane waves and PAW, and any other functional is a single point on that structure, scaled to its own volume but for HSE06 and TASK. The energy of slip hasn't been checked against measurements."}], "members": [{"member": "−2% of biaxial strain", "r2SCAN": 3464.0, "HSE06": 3536.0, "PBEsol": 3301.0, "LDA": 3409.0}, {"member": "none", "r2SCAN": 3120.0, "HSE06": 3187.0, "PBEsol": 3001.0, "LDA": 3097.0}, {"member": "+2% of biaxial strain", "r2SCAN": 2782.0, "HSE06": 2849.0, "PBEsol": 2688.0, "LDA": 2771.0}], "agreement": {"margin": 5.0, "all methods": {"on_each_member's_sign": {"agree": 3, "disagree": 0}, "on_each_pair's_order": {"agree": 3, "disagree": 0}}, "HSE06 against r2SCAN": {"on_each_member's_sign": {"agree": 3, "disagree": 0}, "on_each_pair's_order": {"agree": 3, "disagree": 0}, "mean_difference": 68.7, "mean_absolute_difference_as_percent_of_the_mean_size": 2.2, "mean_absolute_difference_in_changes_between_members_as_percent_of_their_mean_size": 0.7}, "PBEsol against r2SCAN": {"on_each_member's_sign": {"agree": 3, "disagree": 0}, "on_each_pair's_order": {"agree": 3, "disagree": 0}, "mean_difference": -125.0, "mean_absolute_difference_as_percent_of_the_mean_size": 4.0, "mean_absolute_difference_in_changes_between_members_as_percent_of_their_mean_size": 10.1}, "LDA against r2SCAN": {"on_each_member's_sign": {"agree": 3, "disagree": 0}, "on_each_pair's_order": {"agree": 3, "disagree": 0}, "mean_difference": -29.7, "mean_absolute_difference_as_percent_of_the_mean_size": 1.0, "mean_absolute_difference_in_changes_between_members_as_percent_of_their_mean_size": 6.5}}}]}